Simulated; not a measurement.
{"series": "Adsorption of the hydrides of group 15 on α-cristobalite SiO₂(101) with 2.4 OSiMe₃ and 2.4 OH per nm²", "what_changes": "the element", "about": "These values are gathered from the members' own records, and the series may have further members that aren't given here. A pair of members is compared in the methods that have both. The methods disagree on it if two put it in opposite orders, each by more than any stated margin, and it's otherwise too close to tell if one is within that margin. Signs are counted likewise. A percentage is null where the mean size is within the margin. Agreement between methods doesn't show that they're right.", "quantities": [{"quantity": "adsorption energy, in eV", "methods_and_checks": ["Plane-wave PAW DFT, with one adsorbate in a periodic slab's cell. A learned potential proposed the poses, r²SCAN+rVV10 relaxed the best, and the other functionals took its lowest structure, which they relaxed again on metals and left as it was elsewhere, so another form may be lower in them. Each value is for the lowest structure found in which the adsorbate stays whole, counted from the clean slab and the free adsorbate, and is negative for binding. A member that reacted in every start, or in effect in its lowest structure, is missing. Reactions weren't searched for and no barrier was calculated, so a member with no remark on a lower product may be only metastable too. Members can also differ in their cell, as each one's coverage shows, and unlike surfaces in their slab's thickness and in how fully they're ended."], "members": [{"member": "NH3", "note": "0.6 per nm²; hydrogen-bonded, reaching below the outermost atoms; its class is unchecked against measurements", "r²SCAN+rVV10": -0.77, "rev-vdW-DF2": -0.72, "RPBE-D3": -0.67, "HSE06-D3": -0.73, "ωB97M-V": -0.71}, {"member": "PH3", "note": "0.6 per nm²; no bond to the surface, reaching below the outermost atoms; its class is unchecked against measurements", "r²SCAN+rVV10": -0.34, "rev-vdW-DF2": -0.32, "RPBE-D3": -0.28, "HSE06-D3": -0.42, "ωB97M-V": -0.37}, {"member": "AsH3", "note": "0.6 per nm²; no bond to the surface, reaching below the outermost atoms; its class is unchecked against measurements", "r²SCAN+rVV10": -0.33, "rev-vdW-DF2": -0.28, "RPBE-D3": -0.28, "HSE06-D3": -0.43, "ωB97M-V": -0.38}], "agreement": {"margin": 0.05, "all methods": {"on_each_member's_sign": {"agree": 3, "disagree": 0}, "on_each_pair's_order": {"agree": 2, "disagree": 0, "too_close_to_tell": 1}}, "rev-vdW-DF2 against r²SCAN+rVV10": {"on_each_member's_sign": {"agree": 3, "disagree": 0}, "on_each_pair's_order": {"agree": 2, "disagree": 0, "too_close_to_tell": 1}, "mean_difference": 0.04, "mean_absolute_difference_as_percent_of_the_mean_size": 8.3, "mean_absolute_difference_in_changes_between_members_as_percent_of_their_mean_size": 6.8}, "RPBE-D3 against r²SCAN+rVV10": {"on_each_member's_sign": {"agree": 3, "disagree": 0}, "on_each_pair's_order": {"agree": 2, "disagree": 0, "too_close_to_tell": 1}, "mean_difference": 0.07, "mean_absolute_difference_as_percent_of_the_mean_size": 14.6, "mean_absolute_difference_in_changes_between_members_as_percent_of_their_mean_size": 11.4}, "HSE06-D3 against r²SCAN+rVV10": {"on_each_member's_sign": {"agree": 3, "disagree": 0}, "on_each_pair's_order": {"agree": 2, "disagree": 0, "too_close_to_tell": 1}, "mean_difference": -0.0467, "mean_absolute_difference_as_percent_of_the_mean_size": 15.3, "mean_absolute_difference_in_changes_between_members_as_percent_of_their_mean_size": 31.8}, "ωB97M-V against r²SCAN+rVV10": {"on_each_member's_sign": {"agree": 3, "disagree": 0}, "on_each_pair's_order": {"agree": 2, "disagree": 0, "too_close_to_tell": 1}, "mean_difference": -0.00667, "mean_absolute_difference_as_percent_of_the_mean_size": 9.7, "mean_absolute_difference_in_changes_between_members_as_percent_of_their_mean_size": 25.0}}}]}